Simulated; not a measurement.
{"material": "amorphous Si₄₄Al₃₀Y₂₆ oxynitride with 23% N", "family": "silicate, aluminate and oxynitride glasses", "design": {"Al": 30, "Mg": 0, "Sr": 0, "La": 0, "Y": 26, "Sc": 0, "Ta": 0, "Ti": 0, "nitrogen": 23}, "nominal_atomic_percent": {"Si": 17.3, "Al": 11.8, "Y": 10.23, "O": 46.72, "N": 13.95}, "method": "One small cell of this glass, which a learned potential quenched from the melt. r²SCAN in the DFT code relaxed the atoms without spin, in a cell whose volume the potential had set, and HSE06 was run on the result. A gap lies between a cell's highest filled and lowest empty levels at Γ, so tail and defect states count. The formation energy is from the elements' crystals and O₂ and N₂ molecules, with no correction. The quench is many orders of magnitude faster than any real melt's, and the glass has no hydrogen or pores, so a deposited film may be denser or lighter. This composition may crystallise, unmix or lose nitrogen when it is really melted.", "check_against_measurements": "None of these values has been checked against measurements.", "atoms_in_the_cell": {"Al": 9, "N": 11, "O": 37, "Si": 14, "Y": 8}, "shows_crystalline_order": false, "formation_energy_ev_per_atom": -2.76, "r2scan_gap_ev": 3.949, "hse06_gap_ev": 4.87, "relaxation": {"converged": true, "steps": 7, "energy_change_ev": -0.123, "largest_force_left_ev_per_angstrom": 0.062}, "structure_from_the_learned_potential": {"cubic_cell_side_angstrom": 10.015, "positions_angstrom": {"Al": [[4.17, 1.211, 6.696], [1.009, 8.974, 5.737], [2.778, 7.43, 2.132], [6.867, 0.911, 2.35], [0.079, 5.146, 2.705], [8.787, 6.583, 0.337], [1.567, 2.895, 2.038], [7.394, 5.182, 4.173], [4.231, 9.611, 3.914]], "N": [[4.699, 4.841, 0.907], [4.145, 3.196, 6.233], [3.218, 4.615, 8.572], [6.637, 3.649, 5.056], [2.201, 3.352, 3.719], [2.895, 9.154, 2.76], [2.63, 5.42, 5.784], [7.273, 5.786, 9.677], [1.712, 6.092, 3.054], [9.043, 4.33, 4.014], [7.07, 7.954, 7.093]], "O": [[4.531, 7.067, 6.94], [0.613, 1.54, 9.187], [9.003, 6.406, 2.063], [6.282, 4.531, 7.594], [9.61, 7.945, 5.85], [0.436, 8.793, 1.798], [5.902, 8.51, 9.457], [5.344, 8.564, 4.83], [8.563, 8.178, 9.697], [1.041, 0.334, 6.809], [7.775, 0.137, 8.557], [2.086, 7.087, 7.809], [0.649, 9.792, 4.212], [2.611, 3.023, 0.641], [8.62, 5.76, 7.149], [5.952, 1.843, 7.112], [0.983, 1.253, 2.116], [1.48, 3.292, 6.995], [8.574, 3.686, 8.876], [3.125, 1.017, 8.202], [4.552, 7.132, 2.216], [7.427, 2.487, 2.893], [5.266, 0.801, 3.023], [0.262, 3.923, 1.413], [7.959, 9.618, 2.412], [6.549, 5.257, 2.643], [2.765, 7.311, 0.309], [4.219, 4.956, 3.66], [5.117, 2.752, 9.709], [0.399, 6.341, 9.597], [3.574, 0.877, 5.045], [2.518, 8.176, 5.543], [7.147, 1.424, 0.686], [7.652, 6.771, 4.809], [4.908, 9.628, 7.163], [8.834, 1.772, 5.127], [1.209, 9.102, 9.127]], "Si": [[2.942, 6.932, 6.45], [1.38, 9.788, 2.694], [7.354, 8.6, 8.678], [5.497, 8.351, 6.403], [1.544, 7.471, 9.271], [4.987, 5.611, 2.347], [8.095, 2.939, 4.342], [2.559, 5.026, 4.07], [7.727, 4.949, 8.288], [8.286, 7.099, 6.285], [5.843, 3.363, 6.538], [1.576, 0.536, 8.355], [2.907, 4.13, 6.954], [3.866, 3.77, 9.917]], "Y": [[0.796, 3.793, 9.168], [6.954, 3.712, 0.823], [4.481, 2.683, 3.983], [4.867, 6.546, 9.356], [9.011, 8.153, 3.411], [9.202, 0.238, 0.409], [0.904, 2.079, 5.229], [5.723, 0.8, 9.08]]}}, "structure_relaxed_by_dft": {"cubic_cell_side_angstrom": 10.015, "positions_angstrom": {"Al": [[4.182, 1.207, 6.692], [1.015, 8.932, 5.746], [2.782, 7.431, 2.131], [6.819, 0.913, 2.336], [0.064, 5.172, 2.691], [8.795, 6.61, 0.338], [1.585, 2.915, 2.065], [7.395, 5.199, 4.186], [4.222, 9.601, 3.896]], "N": [[4.726, 4.823, 0.913], [4.162, 3.17, 6.255], [3.215, 4.566, 8.572], [6.662, 3.676, 5.108], [2.203, 3.364, 3.756], [2.888, 9.155, 2.743], [2.634, 5.401, 5.79], [7.281, 5.801, 9.679], [1.718, 6.096, 3.043], [9.004, 4.328, 3.958], [7.062, 7.949, 7.095]], "O": [[4.536, 7.069, 6.94], [0.634, 1.521, 9.194], [9.002, 6.454, 2.063], [6.285, 4.515, 7.655], [9.605, 7.927, 5.866], [0.403, 8.837, 1.785], [5.918, 8.516, 9.464], [5.341, 8.565, 4.822], [8.575, 8.19, 9.66], [1.062, 0.308, 6.804], [7.763, 0.143, 8.546], [2.091, 7.093, 7.808], [0.645, 9.728, 4.213], [2.623, 3.027, 0.66], [8.617, 5.748, 7.132], [5.97, 1.835, 7.129], [0.986, 1.285, 2.221], [1.485, 3.266, 6.969], [8.606, 3.709, 8.868], [3.128, 1.029, 8.199], [4.563, 7.138, 2.192], [7.264, 2.514, 2.916], [5.218, 0.789, 2.985], [0.286, 3.939, 1.411], [7.925, 9.634, 2.392], [6.538, 5.282, 2.66], [2.782, 7.3, 0.311], [4.214, 4.989, 3.673], [5.119, 2.734, 9.715], [0.406, 6.36, 9.614], [3.598, 0.879, 5.035], [2.534, 8.149, 5.529], [7.16, 1.433, 0.68], [7.648, 6.791, 4.807], [4.92, 9.633, 7.173], [8.83, 1.741, 5.007], [1.239, 9.093, 9.124]], "Si": [[2.944, 6.913, 6.453], [1.374, 9.785, 2.69], [7.35, 8.608, 8.668], [5.497, 8.355, 6.401], [1.562, 7.468, 9.277], [4.982, 5.619, 2.36], [8.07, 2.944, 4.309], [2.552, 5.036, 4.075], [7.746, 4.957, 8.296], [8.278, 7.092, 6.282], [5.855, 3.361, 6.576], [1.591, 0.522, 8.35], [2.915, 4.101, 6.944], [3.872, 3.749, 9.921]], "Y": [[0.825, 3.78, 9.169], [6.911, 3.718, 0.832], [4.516, 2.697, 3.988], [4.908, 6.537, 9.368], [8.98, 8.2, 3.414], [9.156, 0.249, 0.39], [0.902, 2.038, 5.209], [5.716, 0.786, 9.082]]}}, "run_times": ["a learned potential's quench at 7 K/ps in LAMMPS, 4 melts to a run, 4 runs (397 to 402 atoms): 3,436 to 3,475 s each on 4 vCPUs (AMD EPYC).", "a learned potential's quench of 6 small cells in LAMMPS (79 atoms): 518 s on 4 vCPUs (AMD EPYC).", "r²SCAN relaxation, 6 runs (79 to 81 atoms): 28 to 93 s each on 16 vCPUs (AMD EPYC, Intel Xeon).", "r²SCAN single point, 6 runs (79 to 81 atoms): 10 to 12 s each on 16 vCPUs (AMD EPYC, Intel Xeon).", "HSE06 single point, 6 runs (79 to 81 atoms): 19 to 25 s each on 16 vCPUs (AMD EPYC, Intel Xeon)."]}